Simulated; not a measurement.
{"formula": "BaGaSn", "space_group": "P-6m2", "property": "plasma frequency and Fermi velocity", "method": {"name": "r²SCAN", "program": "The DFT code and BoltzTraP2 26.3.1", "known_error": "In our tests on 28 metals, its plasma frequencies missed the measured ones by 13% in the median and were mostly too high, most of all in the magnets Fe and FeSn, at 1.7 and 2.6 times the measured."}, "notes": ["BoltzTraP2 interpolated the bands from 440 irreducible k-points. The sums over the Fermi surface are at 300 K, without spin–orbit coupling. The plasma frequency is Drude's, unscreened. All electrons are taken to have one mean free path λ, which isn't calculated. Correlations that make electrons heavier are left out."], "caution": "The crystal's structure or ground state is in some doubt; see the notes after the results.", "values": {"plasma_frequency_eV": 3.87, "rms_fermi_velocity_1e5_m_per_s": 6.43, "resistivity_times_mean_free_path_1e-16_ohm_m2": 22.0, "lowest_plasma_frequency_eV": 2.35, "highest_plasma_frequency_eV": 4.44, "resistivity_times_mean_free_path_along_best_axis_1e-16_ohm_m2": 17.3, "resistivity_times_mean_free_path_along_worst_axis_1e-16_ohm_m2": 49.2}, "structure": {"cell": {"a": 4.616, "c": 5.173}, "sites": [["Ba", "1a", 0, 0, 0], ["Ga", "1d", "1/3", "2/3", 0.5], ["Sn", "1f", "2/3", "1/3", 0.5]], "relaxed_in": "r²SCAN", "starting_structure": "a guess, made by putting other elements into another crystal's structure, and relaxing or resizing it with learned potentials"}, "ground_state": {"method": "r²SCAN", "program": "dft", "energy_above_hull_meV_per_atom": 28, "magnetic_order": "none"}, "notes_on_the_results": {"notes": ["The plasma frequency is 4.44 eV in the ab plane and 2.35 along c, with a root mean square of 3.87. On their own k-mesh, these sums have 0.44 states per eV and atom at the Fermi level.", "The resistivity times λ is 17.3 × 10⁻¹⁶ Ω m² in the ab plane and 49.2 along c, with a harmonic mean of 22.0.", "The remaining notes are on the crystal's structure and ground state.", "The crystal lies 28 meV per atom above another structure of this formula, one built by analogy with a form of BaGaGe, in space group P6_3/mmc."]}, "run_times": {"this_property": ["r²SCAN single point with band energies, 5 runs (3 atoms, 648 k-points): from 20 s (bands at 70 k-points) to 30 s (bands at 320 k-points) on 4 vCPUs (Intel Xeon), summing to 1.9 min.", "BoltzTraP2, band interpolation and Boltzmann transport, 3 runs (3 atoms, 2 bands): from 6 s (70 irreducible k-points) to 7 s (440 irreducible k-points) on 4 vCPUs (AMD EPYC), summing to 19 s.", "Together these used 8.9 vCPU-minutes."]}}